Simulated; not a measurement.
{"subject": "Diffusion of B as an interstitial, or on a site beside an interstitial Si atom, at charge +1, along the Σ3 (112)[1-10] symmetric tilt boundary of Si (diamond)", "series": ["Interstitials diffusing along the Σ3 (112)[1-10] symmetric tilt boundary of Si (diamond), in which the moving element or its charge changes", "Diffusion of B as an interstitial, or on a site beside an interstitial Si atom, at charge +1, along grain boundaries of Si (diamond), in which the boundary changes"], "method": "Plane-wave PAW r²SCAN, at a cutoff of 300 eV, with no spin–orbit coupling, zero-point energy, tunnelling or entropy. The periodic cell has 224 sites and one defect, 10.2 Å from its images. Its size is fixed, as are the atoms at its second boundary, 15.9 Å away. The perfect crystal's cell has 216 sites, and meshes that are about as dense. A learned potential proposed the defect's forms and the hops between them, some of several atoms at once, within about 4.5 Å of the boundary. An optimiser of ours then relaxed on r²SCAN's forces the forms that might be lowest, and the forms and saddles of the lowest routes, aiming at 0.03 eV/Å, on 3 k-points and with a Gaussian smearing of 0.01 eV. Those runs had no spin. For some lesser hop it found only a path that stays under the route's top, and no saddle. Hops in which atoms pass from site to site in a ring round the cell were left out. Each relaxed hop was traced from end to end, in steps that move no atom by more than about 0.7 Å, so a short one may have no points but its ends and its top. No frequencies were calculated. Each energy is a single point on 3 k-points, with a search for lower electronic states, extrapolated from a smearing of 0.01 eV. In the hybrids that search is the program's lighter one. The other methods are such single points on r²SCAN's deciding structures, on 3 k-points, scaled to their own volume of Si: HSE06 (300 eV, lengths × 0.999), DD-PBE0 (300 eV, lengths × 1.0024) and PBEsol (300 eV, lengths × 0.9978). Lengths, charges and moments are r²SCAN's. DD-PBE0 is a dielectric-dependent hybrid, whose share of exact exchange, 0.085, is one over r²SCAN's electronic permittivity of the host. The cell's charge is fixed, on a uniform background, with no correction for its images. Levels are means over the k-points, counted from the perfect crystal's valence edge. One with little share near the defect is the host's. The cell's charge bends the bands, and so shifts them by tenths of an eV or more. A route is a chain of hops that carries B on without end, at least partly along the named direction, and its migration barrier is its highest point over that defect's lowest form. A guest and its vacancy or extra atom travel together, within about half the cell's width, so routes on which they part are left out. Each migration barrier counts from the lowest state in its own cell, so where the boundary binds the mover it can have a higher one than the crystal and still carry more.", "known_errors": "In random cases with a gap, a second search, twice as hard and on another potential, changed the easiest direction's value by 0.14 eV on average (10% of the mean value), and by over 0.1 eV in 2 of 12, and the other direction's by 0.05 eV on average (3% of the mean value), and by over 0.1 eV in 1 of 10. In tests, mostly of metals' grain boundaries, a new search in a cell of about twice the area changed the easiest direction's value by 0.15 eV on average (8% of the mean value), and by over 0.1 eV in 7 of 12, and the other direction's by 0.13 eV on average (6% of the mean value), and by over 0.1 eV in 3 of 11. One ordered boundary or interface at 0 K isn't a real one, which is more disordered and has many routes.", "lab_check": "Too few measurements could be compared to pass or fail our migration barriers in semiconductors. The mean error of r²SCAN was 1.39 eV for 5 activation energies of guests in polycrystalline Si, two of them of one guest (51% of their size, with 4 of ours too low). A dopant's measured one includes the cost of forming the defect that carries it, which a migration barrier doesn't. Counted instead from the dopant on its site, as we did only afterwards, As's two values are 30 and 33% too low.", "clean_boundary": {"method": "r²SCAN", "crystal": "diamond", "sigma": 3, "disorientation_deg": 60.0, "energy_J_m2": 0.426, "excess_volume_A": 0.39, "work_of_separation_J_m2": 2.94, "roomiest_hole_radius_A": 3.09, "roomiest_hole_radius_in_the_bulk_A": 2.36, "repeat_in_coincidence_cells": 2, "found_by": "A search of 14,208 trials on interatomic potentials, ranked by the learned PET-MAD, varied the grains' slide, the boundary's number of atoms and its repeat, at the crystal's composition. r²SCAN relaxed the lowest candidates, and this is the lowest of those that ended soundly, or the simplest that ties with it.", "potential's_drop_across_each_grain_of_this_cell_V": 0.13}, "gap_of_the_perfect_crystal_eV": {"r²SCAN": 0.77, "HSE06": 1.13, "DD-PBE0": 0.99, "PBEsol": 0.47}, "in_the_perfect_crystal": [{"defect": "B as an interstitial, or on a site beside an interstitial Si atom", "searched": {"PET-MAD": {"starts": 104, "forms": 11, "paths": 162}, "r²SCAN": {"forms": 10, "paths": 4, "further_tops_looked_at": 15}}, "forms": [{"form": "A", "B": {"neighbours_A": {"Si": [2.02, 2.1, 2.25, 2.25, 2.25]}, "next_atom_beyond_those_A": 3.75, "Voronoi_volume_A3": 14.6, "from_the_nearest_Si_site_A": 0.05, "Bader_charge_e": -1.56}, "Si_atom_farthest_off_a_site": {"neighbours_A": {"B": [2.02]}, "next_atom_beyond_those_A": 2.51, "Voronoi_volume_A3": 14.7, "from_the_nearest_Si_site_A": 1.97}, "B_to_that_A": 2.02, "host_atoms_well_off_their_sites": 1, "levels": {"r²SCAN": {"highest_filled": {"eV": -0.17, "share_near_the_defect": 0.03}, "lowest_empty": {"eV": 0.86, "share_near_the_defect": 0.22}}, "HSE06": {"highest_filled": {"eV": -0.17, "share_near_the_defect": 0.04}, "lowest_empty": {"eV": 1.21, "share_near_the_defect": 0.22}}}, "over_the_lowest_form_eV": {"r²SCAN": 0.0}}, {"form": "B", "B": {"neighbours_A": {"Si": [1.86, 1.86]}, "next_atom_beyond_those_A": 3.12, "Voronoi_volume_A3": 21.3, "from_the_nearest_Si_site_A": 1.17, "Bader_charge_e": -1.3}, "levels": {"r²SCAN": {"highest_filled": {"eV": -0.17, "share_near_the_defect": 0.03}, "lowest_empty": {"eV": 0.77, "share_near_the_defect": 0.38}}}, "over_the_lowest_form_eV": {"r²SCAN": 0.65}}], "main_hops": [{"hop": 1, "between_forms": ["one that isn't listed", "A"], "atoms_that_move_A": [["Si", 1.64], ["B", 1.04]], "B_at_the_top": {"neighbours_A": {"Si": [1.9, 1.95, 2.08]}, "next_atom_beyond_those_A": 3.05, "Voronoi_volume_A3": 18.2, "Bader_charge_e": -1.8}, "levels": {"r²SCAN": {"highest_filled": {"eV": -0.17, "share_near_the_defect": 0.06}, "lowest_empty": {"eV": 0.41, "share_near_the_defect": 0.51}}}, "top_over_the_lowest_form_eV": {"r²SCAN": 0.67}}, {"hop": 2, "between_forms": ["B", "A"], "atoms_that_move_A": [["Si", 1.29], ["B", 1.13], ["Si", 0.89]], "B_at_the_top": {"neighbours_A": {"Si": [1.86, 1.93]}, "next_atom_beyond_those_A": 2.82, "Voronoi_volume_A3": 20.2, "Bader_charge_e": -1.34}, "levels": {"r²SCAN": {"highest_filled": {"eV": -0.17, "share_near_the_defect": 0.06}, "lowest_empty": {"eV": 0.83, "share_near_the_defect": 0.32}}, "HSE06": {"highest_filled": {"eV": -0.17, "share_near_the_defect": 0.06}, "lowest_empty": {"eV": 1.2, "share_near_the_defect": 0.3}}}, "top_over_its_two_ends_eV": {"r²SCAN": [0.09, 0.74]}, "top_over_the_lowest_form_eV": {"r²SCAN": 0.74}}], "lowest_route_in_any_direction": {"hops_in_a_repeat": 8, "repeat_A": 3.85, "highest_hop": 2, "migration_barrier_eV": {"r²SCAN": 0.74, "HSE06": 0.76, "DD-PBE0": 0.82, "PBEsol": 1.13}}}], "at_the_boundary": [{"defect": "B as an interstitial, or on a site beside an interstitial Si atom", "searched": {"PET-MAD": {"starts": 346, "forms": 253, "paths": 213}, "r²SCAN": {"forms": 42, "paths": 28, "further_tops_looked_at": 58}}, "forms": [{"form": "A", "B": {"height_A": 2.22, "neighbours_A": {"Si": [2.09, 2.11, 2.14, 2.23, 2.23]}, "next_atom_beyond_those_A": 3.62, "Voronoi_volume_A3": 13.7, "from_the_nearest_Si_site_A": 0.02}, "Si_atom_farthest_off_a_site": {"height_A": 0.54, "neighbours_A": {"B": [2.09]}, "next_atom_beyond_those_A": 2.54, "Voronoi_volume_A3": 23.0, "from_the_nearest_Si_site_A": 2.09}, "B_to_that_A": 2.09, "host_atoms_well_off_their_sites": 1, "levels": {"r²SCAN": {"highest_filled": {"eV": -0.34, "share_near_the_defect": 0.01}, "lowest_empty": {"eV": 0.68, "share_near_the_defect": 0.45}}, "HSE06": {"highest_filled": {"eV": -0.33, "share_near_the_defect": 0.01}, "lowest_empty": {"eV": 1.04, "share_near_the_defect": 0.45}}}, "over_the_lowest_form_eV": {"r²SCAN": 0.0}}, {"form": "B", "B": {"height_A": 3.24, "neighbours_A": {"Si": [2.01, 2.06, 2.19, 2.19, 2.21]}, "next_atom_beyond_those_A": 3.61, "Voronoi_volume_A3": 13.2, "from_the_nearest_Si_site_A": 0.1}, "Si_atom_farthest_off_a_site": {"height_A": 2.74, "neighbours_A": {"B": [2.01]}, "next_atom_beyond_those_A": 2.62, "Voronoi_volume_A3": 20.6, "from_the_nearest_Si_site_A": 1.91}, "B_to_that_A": 2.01, "host_atoms_well_off_their_sites": 1, "levels": {"r²SCAN": {"highest_filled": {"eV": -0.32, "share_near_the_defect": 0.01}, "lowest_empty": {"eV": 0.69, "share_near_the_defect": 0.45}}, "HSE06": {"highest_filled": {"eV": -0.31, "share_near_the_defect": 0.01}, "lowest_empty": {"eV": 1.05, "share_near_the_defect": 0.46}}}, "over_the_lowest_form_eV": {"r²SCAN": 0.0}}, {"form": "C", "B": {"height_A": 2.23, "neighbours_A": {"Si": [2.08, 2.11, 2.14, 2.23, 2.23]}, "next_atom_beyond_those_A": 3.62, "Voronoi_volume_A3": 13.7, "from_the_nearest_Si_site_A": 0.02}, "Si_atom_farthest_off_a_site": {"height_A": 0.57, "neighbours_A": {"B": [2.08]}, "next_atom_beyond_those_A": 2.54, "Voronoi_volume_A3": 23.1, "from_the_nearest_Si_site_A": 2.07}, "B_to_that_A": 2.08, "host_atoms_well_off_their_sites": 1, "levels": {"r²SCAN": {"highest_filled": {"eV": -0.34, "share_near_the_defect": 0.01}, "lowest_empty": {"eV": 0.67, "share_near_the_defect": 0.44}}, "HSE06": {"highest_filled": {"eV": -0.34, "share_near_the_defect": 0.01}, "lowest_empty": {"eV": 1.03, "share_near_the_defect": 0.44}}}, "over_the_lowest_form_eV": {"r²SCAN": 0.01}}, {"form": "D", "B": {"height_A": 0.08, "neighbours_A": {"Si": [2.09, 2.13, 2.2, 2.24, 2.28]}, "next_atom_beyond_those_A": 3.62, "Voronoi_volume_A3": 14.5, "from_the_nearest_Si_site_A": 0.04}, "Si_atom_farthest_off_a_site": {"height_A": 0.19, "neighbours_A": {"B": [2.09], "Si": [2.51, 2.56, 2.61]}, "next_atom_beyond_those_A": 2.95, "Voronoi_volume_A3": 23.9, "from_the_nearest_Si_site_A": 2.07}, "B_to_that_A": 2.09, "host_atoms_well_off_their_sites": 1, "levels": {"r²SCAN": {"highest_filled": {"eV": -0.35, "share_near_the_defect": 0.01}, "lowest_empty": {"eV": 0.55, "share_near_the_defect": 0.51}}}, "over_the_lowest_form_eV": {"r²SCAN": 0.21}}, {"form": "E", "B": {"height_A": 1.94, "neighbours_A": {"Si": [1.94, 2.05]}, "next_atom_beyond_those_A": 2.39, "Voronoi_volume_A3": 17.7, "from_the_nearest_Si_site_A": 0.47}, "Si_atom_farthest_off_a_site": {"height_A": 2.06, "neighbours_A": {"B": [1.94], "Si": [2.49, 2.49, 2.5]}, "next_atom_beyond_those_A": 3.39, "Voronoi_volume_A3": 23.5, "from_the_nearest_Si_site_A": 1.48}, "B_to_that_A": 1.94, "host_atoms_well_off_their_sites": 1, "levels": {"r²SCAN": {"highest_filled": {"eV": -0.35, "share_near_the_defect": 0.01}, "lowest_empty": {"eV": 0.46, "share_near_the_defect": 0.5}}}, "over_the_lowest_form_eV": {"r²SCAN": 0.55}}, {"form": "F", "B": {"height_A": 1.89, "neighbours_A": {"Si": [2.01, 2.07, 2.12, 2.16, 2.37]}, "next_atom_beyond_those_A": 2.75, "Voronoi_volume_A3": 13.9, "from_the_nearest_Si_site_A": 1.94}, "levels": {"r²SCAN": {"highest_filled": {"eV": -0.3, "share_near_the_defect": 0.17}, "lowest_empty": {"eV": 0.35, "share_near_the_defect": 0.42}}}, "over_the_lowest_form_eV": {"r²SCAN": 1.33}}], "main_hops": [{"hop": 1, "between_forms": ["D", "one that isn't listed"], "atoms_that_move_A": [["B", 2.02], ["Si", 1.96]], "B_at_the_top": {"height_A": 0.75, "neighbours_A": {"Si": [1.93, 1.94, 1.97]}, "next_atom_beyond_those_A": 2.62, "Voronoi_volume_A3": 16.3}, "levels": {"r²SCAN": {"highest_filled": {"eV": -0.35, "share_near_the_defect": 0.13}, "lowest_empty": {"eV": 0.56, "share_near_the_defect": 0.6}}}, "top_over_the_lowest_form_eV": {"r²SCAN": 1.35}}, {"hop": 2, "between_forms": ["one that isn't listed", "one that isn't listed"], "atoms_that_move_A": [["B", 2.56]], "B_at_the_top": {"height_A": 0.44, "neighbours_A": {"Si": [1.85, 1.99, 2.16, 2.19]}, "next_atom_beyond_those_A": 3.22, "Voronoi_volume_A3": 16.7, "moment_muB": 0.1}, "levels": {"r²SCAN": {"highest_filled": {"eV": -0.37, "share_near_the_defect": 0.05}, "lowest_empty": {"eV": -0.1, "share_near_the_defect": 0.44}}}, "top_over_the_lowest_form_eV": {"r²SCAN": 1.36}}, {"hop": 3, "between_forms": ["one that isn't listed", "one that isn't listed"], "atoms_that_move_A": [["B", 2.53]], "B_at_the_top": {"height_A": 0.44, "neighbours_A": {"Si": [1.85, 1.99, 2.15, 2.19]}, "next_atom_beyond_those_A": 3.22, "Voronoi_volume_A3": 16.6, "moment_muB": 0.1}, "levels": {"r²SCAN": {"highest_filled": {"eV": -0.37, "share_near_the_defect": 0.05}, "lowest_empty": {"eV": -0.1, "share_near_the_defect": 0.45}}, "HSE06": {"highest_filled": {"eV": -0.36, "share_near_the_defect": 0.04}, "lowest_empty": {"eV": 0.18, "share_near_the_defect": 0.47}}}, "top_over_the_lowest_form_eV": {"r²SCAN": 1.36}}, {"hop": 4, "between_forms": ["E", "C"], "atoms_that_move_A": [["B", 2.47], ["Si", 2.06], ["Si", 1.54]], "B_at_the_top": {"height_A": 2.44, "neighbours_A": {"Si": [1.94, 2.01, 2.07]}, "next_atom_beyond_those_A": 2.55, "Voronoi_volume_A3": 16.9}, "levels": {"r²SCAN": {"highest_filled": {"eV": -0.34, "share_near_the_defect": 0.06}, "lowest_empty": {"eV": 0.33, "share_near_the_defect": 0.61}}, "HSE06": {"highest_filled": {"eV": -0.33, "share_near_the_defect": 0.05}, "lowest_empty": {"eV": 0.67, "share_near_the_defect": 0.62}}}, "top_over_its_two_ends_eV": {"r²SCAN": [0.82, 1.36]}, "top_over_the_lowest_form_eV": {"r²SCAN": 1.37}}, {"hop": 5, "between_forms": ["D", "F"], "atoms_that_move_A": [["B", 2.5], ["Si", 2.07]], "B_at_the_top": {"height_A": 1.14, "neighbours_A": {"Si": [1.95, 2.01, 2.07, 2.31]}, "next_atom_beyond_those_A": 2.65, "Voronoi_volume_A3": 14.7}, "levels": {"r²SCAN": {"highest_filled": {"eV": -0.31, "share_near_the_defect": 0.22}, "lowest_empty": {"eV": 0.35, "share_near_the_defect": 0.54}}, "HSE06": {"highest_filled": {"eV": -0.31, "share_near_the_defect": 0.22}, "lowest_empty": {"eV": 0.71, "share_near_the_defect": 0.55}}}, "top_over_its_two_ends_eV": {"r²SCAN": [1.42, 0.3]}, "top_over_the_lowest_form_eV": {"r²SCAN": 1.63}}], "lowest_route_along_[1-10]": {"hops_in_a_repeat": 8, "repeat_A": {"[1-10]": 7.7, "[11-1]": 0.0}, "highest_hop": 4, "migration_barrier_eV": {"r²SCAN": 1.37, "HSE06": 1.55, "DD-PBE0": 1.5, "PBEsol": 1.69}}, "lowest_route_along_[11-1]": {"hops_in_a_repeat": 6, "repeat_A": {"[1-10]": 3.85, "[11-1]": 9.43}, "highest_hop": 5, "migration_barrier_eV": {"r²SCAN": 1.63, "HSE06": 1.76, "DD-PBE0": 1.68, "PBEsol": 1.78}}}], "result": {"in the perfect crystal": {"migration_barrier_eV": {"r²SCAN": 0.74, "HSE06": 0.76, "DD-PBE0": 0.82, "PBEsol": 1.13}}, "along [1-10]": {"migration_barrier_eV": {"r²SCAN": 1.37, "HSE06": 1.55, "DD-PBE0": 1.5, "PBEsol": 1.69}}, "along [11-1]": {"migration_barrier_eV": {"r²SCAN": 1.63, "HSE06": 1.76, "DD-PBE0": 1.68, "PBEsol": 1.78}}, "easiest_direction_less_the_perfect_crystal_eV": {"r²SCAN": 0.63, "HSE06": 0.78, "DD-PBE0": 0.68, "PBEsol": 0.56}, "agreement": "The methods agree on the sign. In r²SCAN, HSE06, DD-PBE0 and PBEsol the migration barrier is higher along the boundary. They span 0.22 eV, or 28% of the largest. A charged cell gives no segregation energy, so this doesn't say whether the boundary carries more or less than the crystal. A barrier can be higher only because the defect is bound.", "log10_rates": {"about": "The common logarithm of (kT/h) exp(−E/kT), per second, with that migration barrier as E. The prefactor is assumed, and entropies and correlation are left out, so it may be off by a few powers of ten. It's for a defect that is already there.", "at_400_C": {"easiest direction": {"r²SCAN": 2.9, "HSE06": 1.5, "DD-PBE0": 1.9, "PBEsol": 0.5, "spread": 2.4}, "perfect crystal": {"r²SCAN": 7.6, "HSE06": 7.5, "DD-PBE0": 7.0, "PBEsol": 4.7, "spread": 2.9}}, "at_1000_C": {"easiest direction": {"r²SCAN": 8.0, "HSE06": 7.3, "DD-PBE0": 7.5, "PBEsol": 6.7, "spread": 1.3}, "perfect crystal": {"r²SCAN": 10.5, "HSE06": 10.4, "DD-PBE0": 10.2, "PBEsol": 9.0, "spread": 1.5}}}}, "structures": {"of": "B as an interstitial, or on a site beside an interstitial Si atom, at the boundary, relaxed in r²SCAN", "cell_A": [[11.549, 9.4297, 0.0], [-3.8497, 9.4297, 0.0], [0.0, 0.0, 31.8957]], "boundary_at_z_A": 15.95, "symbols": "Si Si Si Si Si Si Si Si Si Si Si Si Si Si Si Si Si Si Si Si Si Si Si Si Si Si Si Si Si Si Si Si Si Si Si Si Si Si Si Si Si Si Si Si Si Si Si Si Si Si Si Si Si Si Si Si Si Si Si Si Si Si Si Si Si Si Si Si Si Si Si Si Si Si Si Si Si Si Si Si Si Si Si Si Si Si Si Si Si Si Si Si Si Si Si Si Si Si Si Si Si Si Si Si Si Si Si Si Si Si Si Si Si Si Si Si Si Si Si Si Si Si Si Si Si Si Si Si Si Si Si Si Si Si Si Si Si Si Si Si Si Si Si Si Si Si Si Si Si Si Si Si Si Si Si Si Si Si Si Si Si Si Si Si Si Si Si Si Si Si Si Si Si Si Si Si Si Si Si Si Si Si Si Si Si Si Si Si Si Si Si Si Si Si Si Si Si Si Si Si Si Si Si Si Si Si Si Si Si Si Si Si Si Si Si Si Si Si Si Si Si Si Si Si B", "lowest_form_A": [[4.71, 0.81, 0.08], [1.07, 0.82, 0.08], [6.74, 2.03, 0.44], [2.89, 2.27, 0.5], [4.88, 6.32, 1.68], [8.6, 6.32, 1.68], [5.51, 8.61, 1.72], [7.97, 8.61, 1.73], [6.74, 3.99, 31.01], [2.89, 4.15, 31.02], [4.86, 5.39, 31.42], [8.62, 5.39, 31.42], [8.56, 10.24, 0.08], [4.92, 10.25, 0.08], [10.59, 11.46, 0.44], [6.74, 11.7, 0.5], [8.73, 15.75, 1.68], [12.44, 15.75, 1.68], [9.36, 18.04, 1.72], [11.82, 18.04, 1.73], [10.59, 13.42, 31.01], [6.74, 13.58, 31.02], [8.71, 14.82, 31.42], [12.47, 14.82, 31.42], [6.73, 2.99, 2.67], [2.89, 3.18, 2.7], [2.89, 5.57, 2.73], [6.74, 5.37, 2.77], [1.0, 2.33, 3.83], [4.78, 2.33, 3.83], [4.89, 9.41, 3.86], [8.58, 9.4, 3.89], [10.6, 8.63, 4.91], [2.89, 6.27, 4.98], [6.73, 6.22, 4.99], [6.72, 8.59, 5.08], [8.66, 3.11, 6.03], [4.81, 3.11, 6.05], [8.67, 5.46, 6.09], [4.8, 5.46, 6.1], [6.74, 2.33, 7.13], [2.9, 2.32, 7.18], [10.61, 9.4, 7.17], [6.72, 9.39, 7.28], [8.68, 8.6, 8.29], [8.66, 6.25, 8.31], [4.81, 6.24, 8.33], [4.79, 8.59, 8.38], [6.75, 3.12, 9.34], [2.9, 3.12, 9.4], [6.74, 5.48, 9.44], [2.88, 5.49, 9.47], [4.85, 2.3, 10.45], [0.96, 2.26, 10.41], [8.68, 9.39, 10.5], [4.82, 9.37, 10.64], [6.77, 6.3, 11.68], [2.87, 6.28, 11.72], [6.81, 8.66, 11.75], [10.5, 8.64, 11.78], [4.97, 3.1, 12.64], [8.47, 2.94, 12.68], [4.84, 5.45, 12.7], [8.63, 5.32, 12.72], [2.97, 2.46, 13.71], [6.69, 3.12, 17.56], [3.53, 0.18, 13.91], [6.01, 0.33, 13.83], [4.76, 5.43, 15.04], [8.66, 5.27, 15.05], [6.66, 4.0, 15.33], [2.89, 4.04, 15.47], [6.84, 8.62, 16.02], [10.46, 8.6, 16.02], [4.83, 7.4, 16.38], [8.63, 7.14, 16.43], [7.6, 1.64, 15.4], [2.92, 3.12, 17.62], [5.98, 0.82, 17.67], [3.53, 0.82, 17.67], [4.82, 6.43, 18.6], [8.65, 6.25, 18.63], [8.67, 3.85, 18.67], [4.8, 4.05, 18.69], [10.56, 7.09, 19.75], [6.76, 7.09, 19.77], [6.68, 0.02, 19.8], [2.96, 0.02, 19.83], [0.95, 0.8, 20.85], [8.65, 3.15, 20.91], [4.83, 3.2, 20.91], [4.83, 0.83, 21.01], [2.89, 6.31, 21.96], [6.74, 6.32, 21.99], [2.88, 3.96, 22.01], [6.75, 3.96, 22.04], [4.8, 7.09, 23.07], [8.67, 7.1, 23.08], [0.94, 0.02, 23.11], [4.84, 0.03, 23.22], [2.87, 0.82, 24.23], [2.89, 3.17, 24.24], [6.74, 3.18, 24.27], [6.76, 0.83, 24.34], [4.8, 6.3, 25.28], [8.68, 6.31, 25.28], [4.8, 3.94, 25.39], [8.67, 3.94, 25.4], [6.74, 7.12, 26.31], [10.59, 7.16, 26.36], [2.87, 0.03, 26.44], [6.75, 0.06, 26.6], [4.78, 3.13, 27.63], [8.69, 3.13, 27.64], [4.74, 0.77, 27.7], [1.04, 0.77, 27.72], [6.74, 6.23, 28.44], [2.89, 6.42, 28.54], [6.74, 3.91, 28.66], [2.89, 4.06, 28.68], [8.59, 7.0, 29.66], [4.89, 7.0, 29.66], [7.97, 9.28, 29.86], [5.51, 9.28, 29.87], [10.59, 12.42, 2.68], [6.74, 12.61, 2.69], [6.74, 15.0, 2.74], [10.59, 14.8, 2.78], [4.84, 11.76, 3.82], [8.63, 11.76, 3.84], [8.74, 18.83, 3.87], [12.43, 18.83, 3.89], [14.44, 18.06, 4.9], [6.74, 15.7, 4.98], [10.58, 15.65, 5.0], [10.57, 18.02, 5.09], [12.53, 12.54, 6.05], [8.65, 12.54, 6.06], [12.52, 14.89, 6.09], [8.65, 14.89, 6.1], [10.59, 11.76, 7.13], [6.71, 11.75, 7.16], [14.46, 18.83, 7.17], [10.57, 18.82, 7.29], [12.54, 18.02, 8.29], [12.52, 15.68, 8.32], [8.65, 15.67, 8.33], [8.64, 18.02, 8.4], [10.6, 12.55, 9.34], [6.7, 12.54, 9.38], [10.59, 14.92, 9.44], [6.72, 14.91, 9.45], [8.66, 11.73, 10.37], [4.78, 11.7, 10.46], [12.54, 18.81, 10.5], [8.64, 18.79, 10.66], [10.6, 15.72, 11.68], [6.69, 15.7, 11.69], [10.66, 18.09, 11.75], [14.4, 18.1, 11.77], [8.62, 12.61, 12.49], [12.5, 12.44, 12.59], [8.65, 14.93, 12.7], [12.5, 14.8, 12.72], [6.73, 11.85, 13.71], [10.49, 11.87, 13.72], [7.42, 9.58, 13.91], [9.88, 9.57, 13.92], [8.64, 14.86, 15.05], [12.49, 14.73, 15.05], [10.52, 13.47, 15.47], [6.77, 13.45, 15.46], [10.66, 18.06, 16.01], [14.35, 18.09, 15.97], [8.64, 16.82, 16.38], [12.48, 16.62, 16.4], [10.51, 12.54, 17.61], [6.81, 12.53, 17.61], [9.88, 10.24, 17.66], [7.43, 10.24, 17.67], [8.66, 15.86, 18.6], [12.51, 15.7, 18.61], [12.49, 13.3, 18.67], [8.66, 13.48, 18.72], [14.41, 16.52, 19.74], [10.61, 16.53, 19.76], [10.51, 9.45, 19.8], [6.83, 9.45, 19.83], [4.82, 10.23, 20.85], [12.5, 12.59, 20.92], [8.66, 12.64, 20.93], [8.68, 10.26, 21.03], [6.73, 15.74, 21.96], [10.59, 15.75, 21.98], [6.73, 13.39, 22.03], [10.59, 13.39, 22.05], [8.65, 16.52, 23.07], [12.52, 16.53, 23.07], [4.79, 9.45, 23.12], [8.68, 9.46, 23.23], [6.72, 10.25, 24.24], [6.73, 12.6, 24.25], [10.59, 12.61, 24.28], [10.61, 10.26, 24.34], [8.65, 15.73, 25.28], [12.53, 15.74, 25.28], [8.65, 13.36, 25.39], [12.52, 13.37, 25.39], [10.59, 16.55, 26.3], [14.44, 16.59, 26.36], [6.72, 9.46, 26.45], [10.6, 9.49, 26.6], [8.63, 12.56, 27.63], [12.55, 12.56, 27.64], [8.59, 10.2, 27.7], [4.88, 10.2, 27.72], [10.59, 15.66, 28.44], [6.74, 15.85, 28.54], [10.59, 13.34, 28.66], [6.74, 13.49, 28.68], [12.44, 16.42, 29.66], [8.74, 16.43, 29.66], [11.82, 18.72, 29.86], [9.36, 18.72, 29.87], [6.66, 2.45, 13.73]], "top_of_the_easiest_route_A": [[4.71, 0.81, 0.08], [1.07, 0.82, 0.08], [6.74, 2.03, 0.44], [2.89, 2.27, 0.5], [4.88, 6.32, 1.68], [8.6, 6.32, 1.68], [5.51, 8.61, 1.72], [7.97, 8.61, 1.73], [6.74, 3.99, 31.01], [2.89, 4.15, 31.02], [4.86, 5.39, 31.42], [8.62, 5.39, 31.42], [8.56, 10.24, 0.08], [4.92, 10.25, 0.08], [10.59, 11.46, 0.44], [6.74, 11.7, 0.5], [8.73, 15.75, 1.68], [12.44, 15.75, 1.68], [9.36, 18.04, 1.72], [11.82, 18.04, 1.73], [10.59, 13.42, 31.01], [6.74, 13.58, 31.02], [8.71, 14.82, 31.42], [12.47, 14.82, 31.42], [6.74, 2.99, 2.67], [2.9, 3.18, 2.69], [2.89, 5.58, 2.73], [6.74, 5.37, 2.77], [1.0, 2.33, 3.8], [4.79, 2.33, 3.82], [4.89, 9.41, 3.86], [8.58, 9.41, 3.88], [10.6, 8.63, 4.9], [2.89, 6.28, 4.97], [6.73, 6.22, 4.99], [6.72, 8.59, 5.08], [8.68, 3.12, 6.02], [4.82, 3.11, 6.03], [8.67, 5.46, 6.08], [4.8, 5.47, 6.1], [6.75, 2.34, 7.12], [2.88, 2.32, 7.12], [10.61, 9.4, 7.16], [6.72, 9.4, 7.28], [8.68, 8.59, 8.27], [8.67, 6.24, 8.3], [4.8, 6.24, 8.32], [4.78, 8.59, 8.37], [6.76, 3.12, 9.33], [2.89, 3.13, 9.32], [6.74, 5.49, 9.44], [2.88, 5.49, 9.45], [4.81, 2.31, 10.36], [0.98, 2.28, 10.4], [8.66, 9.38, 10.48], [4.77, 9.37, 10.63], [6.75, 6.28, 11.68], [2.85, 6.32, 11.68], [6.77, 8.64, 11.69], [10.49, 8.68, 11.78], [4.8, 3.22, 12.47], [8.58, 3.03, 12.57], [4.79, 5.53, 12.72], [8.65, 5.37, 12.75], [3.02, 2.43, 13.74], [6.6, 2.45, 13.7], [3.58, 0.13, 13.91], [6.04, 0.15, 13.92], [4.8, 5.44, 15.07], [8.63, 5.27, 15.08], [6.66, 4.03, 15.48], [2.93, 4.04, 15.48], [6.84, 8.58, 16.13], [10.42, 8.64, 16.02], [4.78, 7.39, 16.41], [8.67, 7.13, 16.47], [6.66, 3.11, 17.63], [2.95, 3.11, 17.64], [6.02, 0.82, 17.68], [3.56, 0.81, 17.68], [4.8, 6.43, 18.64], [8.66, 6.25, 18.67], [8.63, 3.85, 18.72], [4.81, 4.06, 18.74], [10.56, 7.1, 19.78], [6.75, 7.09, 19.79], [6.65, 0.02, 19.82], [2.96, 0.03, 19.84], [0.95, 0.8, 20.87], [8.65, 3.15, 20.95], [4.81, 3.21, 20.95], [4.82, 0.84, 21.04], [2.88, 6.31, 21.98], [6.74, 6.32, 22.01], [2.88, 3.96, 22.05], [6.74, 3.96, 22.07], [4.8, 7.09, 23.09], [8.67, 7.11, 23.09], [0.94, 0.02, 23.13], [4.83, 0.04, 23.24], [2.86, 0.82, 24.25], [2.88, 3.17, 24.27], [6.74, 3.18, 24.3], [6.75, 0.83, 24.35], [4.79, 6.3, 25.29], [8.67, 6.31, 25.3], [4.8, 3.94, 25.4], [8.67, 3.94, 25.41], [6.73, 7.12, 26.32], [10.59, 7.16, 26.36], [2.87, 0.03, 26.46], [6.74, 0.06, 26.61], [4.78, 3.13, 27.64], [8.69, 3.13, 27.65], [4.73, 0.77, 27.71], [1.03, 0.77, 27.73], [6.74, 6.23, 28.44], [2.89, 6.42, 28.55], [6.73, 3.92, 28.66], [2.89, 4.07, 28.68], [8.58, 7.0, 29.67], [4.89, 7.0, 29.67], [7.97, 9.28, 29.87], [5.51, 9.28, 29.88], [10.59, 12.42, 2.67], [6.74, 12.61, 2.69], [6.74, 15.0, 2.73], [10.58, 14.8, 2.77], [4.84, 11.76, 3.81], [8.64, 11.76, 3.82], [8.74, 18.84, 3.86], [12.43, 18.84, 3.88], [14.44, 18.06, 4.9], [6.74, 15.7, 4.97], [10.58, 15.65, 4.99], [10.57, 18.02, 5.08], [12.53, 12.55, 6.0], [8.66, 12.54, 6.04], [12.52, 14.9, 6.08], [8.65, 14.9, 6.1], [10.62, 11.76, 7.1], [6.74, 11.76, 7.15], [14.45, 18.84, 7.16], [10.56, 18.82, 7.28], [12.53, 18.04, 8.29], [12.52, 15.69, 8.3], [8.66, 15.68, 8.33], [8.63, 18.03, 8.4], [10.64, 12.56, 9.29], [6.74, 12.56, 9.36], [10.6, 14.93, 9.44], [6.73, 14.93, 9.46], [8.72, 11.71, 10.3], [4.83, 11.7, 10.4], [12.51, 18.82, 10.5], [8.64, 18.81, 10.66], [10.6, 15.71, 11.69], [6.69, 15.73, 11.71], [10.64, 18.08, 11.76], [14.35, 18.1, 11.77], [8.94, 12.58, 12.42], [12.66, 12.47, 12.57], [8.64, 14.89, 12.71], [12.52, 14.82, 12.74], [6.08, 11.55, 14.26], [10.73, 11.92, 13.74], [7.14, 9.47, 13.94], [9.86, 9.72, 13.9], [8.64, 14.79, 15.04], [12.52, 14.74, 15.08], [10.57, 13.48, 15.5], [6.73, 13.43, 15.57], [10.67, 18.04, 16.02], [14.32, 18.07, 16.03], [8.62, 16.81, 16.34], [12.51, 16.6, 16.45], [10.52, 12.55, 17.64], [6.8, 12.55, 17.71], [9.89, 10.25, 17.69], [7.44, 10.26, 17.72], [8.65, 15.88, 18.61], [12.5, 15.69, 18.64], [12.51, 13.29, 18.7], [8.67, 13.5, 18.75], [14.4, 16.53, 19.77], [10.6, 16.53, 19.77], [10.51, 9.45, 19.83], [6.81, 9.45, 19.86], [4.79, 10.22, 20.87], [12.51, 12.59, 20.94], [8.67, 12.64, 20.96], [8.68, 10.27, 21.04], [6.73, 15.74, 21.98], [10.58, 15.75, 21.99], [6.72, 13.39, 22.05], [10.6, 13.4, 22.07], [8.65, 16.52, 23.09], [12.51, 16.54, 23.09], [4.79, 9.45, 23.13], [8.68, 9.47, 23.24], [6.71, 10.25, 24.25], [6.73, 12.6, 24.27], [10.59, 12.62, 24.29], [10.61, 10.27, 24.35], [8.64, 15.73, 25.29], [12.52, 15.74, 25.29], [8.65, 13.37, 25.4], [12.52, 13.37, 25.41], [10.58, 16.55, 26.32], [14.43, 16.59, 26.36], [6.72, 9.46, 26.46], [10.59, 9.49, 26.61], [8.63, 12.56, 27.64], [12.54, 12.56, 27.65], [8.58, 10.2, 27.71], [4.88, 10.2, 27.73], [10.58, 15.66, 28.44], [6.74, 15.85, 28.55], [10.58, 13.34, 28.66], [6.74, 13.5, 28.68], [12.43, 16.43, 29.67], [8.74, 16.43, 29.67], [11.82, 18.71, 29.87], [9.36, 18.71, 29.88], [7.93, 11.33, 13.5]]}, "run_times": ["search for forms and paths on the learned potential PET-MAD (225 atoms): 6,600 s on 16 vCPUs (AMD EPYC).", "r²SCAN relaxations of forms, paths and saddles in the DFT code, 69 runs (225 atoms): 16 to 388 s each on one H100.", "search for forms and paths on the learned potential PET-MAD, 22 runs (217 to 225 atoms): 4 to 6,831 s each on 8 vCPUs (AMD EPYC, Intel Xeon).", "r²SCAN single point, with a search for lower electronic states, in the DFT code, 20 runs (216 to 225 atoms): 214 to 1,648 s each on 8 vCPUs (AMD EPYC, AMD EPYC 9755).", "HSE06 stresses of the perfect crystal, for its lattice, in the DFT code (2 atoms): 7 s on 16 vCPUs (AMD EPYC).", "HSE06 single point, with a search for lower electronic states, in the DFT code, 13 runs (216 to 225 atoms): 23 to 50 s each on one H100.", "r²SCAN electronic permittivity of the perfect crystal (2 atoms): 3 s on 16 vCPUs (AMD EPYC).", "DD-PBE0 stresses of the perfect crystal, for its lattice, in the DFT code (2 atoms): 12 s on 16 vCPUs (AMD EPYC).", "DD-PBE0 single point, with a search for lower electronic states, in the DFT code, 12 runs (217 to 225 atoms): 26 to 52 s each on one H100.", "PBEsol stresses of the perfect crystal, for its lattice, in the DFT code (2 atoms): 3 s on 16 vCPUs (AMD EPYC).", "PBEsol single point, with a search for lower electronic states, in the DFT code, 13 runs (216 to 225 atoms): 182 to 422 s each on 8 vCPUs (AMD EPYC, AMD EPYC 9755).", "r²SCAN band edges of the perfect crystal (2 atoms): 3 s on 16 vCPUs (AMD EPYC).", "HSE06 band edges of the perfect crystal (2 atoms): 5 s on 16 vCPUs (AMD EPYC).", "DD-PBE0 band edges of the perfect crystal (2 atoms): 5 s on 16 vCPUs (AMD EPYC).", "PBEsol band edges of the perfect crystal (2 atoms): 3 s on 16 vCPUs (AMD EPYC).", "r²SCAN relaxations of forms, paths and saddles in the DFT code, 28 runs (217 atoms): 91 to 1,966 s each on 8 vCPUs (AMD EPYC, AMD EPYC 9755, Intel Xeon).", "DD-PBE0 single point, with a search for lower electronic states, in the DFT code (216 atoms): 28 s on one H200."]}